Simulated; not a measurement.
{"formula": "Na(H2SO4)3(HSO4)", "space_group": "P1", "property": "orbital make-up of the electronic states", "method": {"name": "r²SCAN+rVV10, with Löwdin's projections of the states", "program": "our DFT code", "known_error": "In our tests on 61 crystals, our DFT code and VASP agreed within 0.05 eV on a centre and 1 point on a share nine times in ten, but another choice of orbitals often changes a share by 10 to 60% of itself, and typically moves a centre by 0.1 eV, or by 0.3 for an early metal's d and 0.7 for a metal's p."}, "notes": ["Our DFT code projects the states on free atoms' orbitals, made orthogonal by Löwdin's method, and our own script averages over energy, so counts and shares are approximate.", "A shell's centre is the mean energy of the middle 80% of its filled states, over all its element's atoms, and its marks are the means around their 10% and 90% points. Its count includes its share of the bonds, so a formally empty shell has one too.", "Energies are from the valence-band top, and states are counted down to −12 eV. A shell may have gaps between its marks, so its centre is a mean and needn't be a level. Weight in a distant band can pull a mark far out, and the centre too.", "The shares of the highest filled and the lowest empty state are means over any states that are degenerate with them. Those within 0.3 eV can differ, since a flatter band nearby can outweigh that state.", "The remaining notes are on the crystal's structure and ground state.", "The gap in r²SCAN+rVV10 is typically 20 to 30% too narrow, by our tests."], "caution": "Some of these results are doubtful; see the notes after them.", "values": {"filled_shells": {"H 1s": {"electrons_per_atom": 0.4, "centre_eV": -8.34, "lower_mark_eV": -10.6, "upper_mark_eV": -3.9}, "S 3p": {"electrons_per_atom": 1.3, "centre_eV": -6.42, "lower_mark_eV": -9.1, "upper_mark_eV": -3.4}, "O 2p": {"electrons_per_atom": 4.9, "centre_eV": -3.06, "lower_mark_eV": -7.7, "upper_mark_eV": -0.6}}, "shares_within_0.3_eV_of_the_valence_band_top_percent": {"O 2p": 99, "the rest": 1}, "shares_within_0.3_eV_of_the_conduction_band_bottom_percent": {"H 1s": 26, "O 2p": 9, "the rest": 65}, "shares_of_the_highest_filled_state_percent": {"O 2p": 99, "the rest": 1}, "shares_of_the_lowest_empty_state_percent": {"H 1s": 25, "O 2p": 8, "the rest": 67}}, "structure": {"cell": {"a": 5.088, "b": 7.345, "c": 8.357, "alpha": 81.47, "beta": 84.16, "gamma": 78.9}, "sites": [["Na", "1a", -0.0113, 0.0014, -0.0006], ["H", "1a", 0.07, 0.4837, 0.8181], ["H", "1a", 0.3256, 0.5546, 0.3388], ["H", "1a", 0.4074, 0.9518, 0.705], ["H", "1a", 0.566, 0.0607, 0.2837], ["H", "1a", 0.642, 0.4438, 0.6444], ["H", "1a", 0.9058, 0.5136, 0.1788], ["H", "1a", 0.9801, 0.9833, 0.4976], ["S", "1a", 0.1817, 0.2216, 0.3306], ["S", "1a", 0.4306, 0.2815, 0.8229], ["S", "1a", 0.5476, 0.7192, 0.1667], ["S", "1a", 0.7884, 0.7816, 0.6662], ["O", "1a", 0.1043, 0.1412, 0.1995], ["O", "1a", 0.0719, 0.1458, 0.4909], ["O", "1a", 0.1186, 0.4279, 0.3112], ["O", "1a", 0.2238, 0.4407, 0.8883], ["O", "1a", 0.2981, 0.1276, 0.8098], ["O", "1a", 0.3332, 0.755, 0.0622], ["O", "1a", 0.455, 0.6427, 0.3414], ["O", "1a", 0.4946, 0.1783, 0.3313], ["O", "1a", 0.4803, 0.8333, 0.6572], ["O", "1a", 0.513, 0.3565, 0.6457], ["O", "1a", 0.651, 0.2483, 0.9223], ["O", "1a", 0.6784, 0.8725, 0.1844], ["O", "1a", 0.7572, 0.5606, 0.1034], ["O", "1a", 0.8469, 0.5776, 0.6828], ["O", "1a", 0.9107, 0.8518, 0.502], ["O", "1a", 0.87, 0.8656, 0.7927]], "relaxed_in": "r²SCAN+rVV10", "starting_structure": "a guess, made by putting other elements into another crystal's structure, and relaxing or resizing it with learned potentials"}, "ground_state": {"method": "r²SCAN+rVV10", "program": "our DFT code", "energy_above_hull_meV_per_atom": 0, "magnetic_order": "none"}, "notes_on_the_results": {"notes": ["What a shell has below the lowest energy that is counted, as in the 2s bands of N, O and F, is left out, so its count can be short. That limit may run through a band here, so the marks and centres of H 1s may depend on it.", "The rest of the states lies in shells that aren't named, such as most elements' outer s, or in no orbital, as between the atoms. At the conduction-band bottom it is so large that the named shells are a poor description. Most metals' empty p shells aren't projected on, so their neighbours' counts and shares take in part of that weight."]}, "run_times": {"this_property": ["Our DFT code, r²SCAN+rVV10 single point with density of states (28 atoms, 60 k-points, 616-point k-mesh for the density of states): 2.6 min on 16 vCPUs (Intel Xeon)."]}}